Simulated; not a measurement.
{"series": "Interstitial B at the dislocations of Nb", "what_changes": "the dislocation", "about": "These values are gathered from the members' own records, and the series may have further members that aren't given here. A pair of members is compared in the methods that have both. The methods disagree on it if two put it in opposite orders, each by more than any stated margin, and it's otherwise too close to tell if one is within that margin. Signs are counted likewise. A percentage is null where the mean size is within the margin. Agreement between methods doesn't show that they're right.", "quantities": [{"quantity": "the binding energy at the best place found, in eV (positive for attraction)", "methods_and_checks": ["Plane-wave PAW DFT, on periodic arrays of dislocations 1 to 4 nm apart. PBEsol relaxed the structures, or RPBE those of Fe, Co and Ni, and the other methods are single points. This kind of calculation narrowly missed its check against measurements. r²SCAN gave 9 of 13 bindings within a factor of 1.5 (median error 18%), while H in Al, N in Fe, O in Ta and Ag in Al were 36 to 70% too weak. Differences between like cases had 13 of 16 signs right, but a median error of 53%, where 50% was allowed. That covers only the hosts Al, Fe, Ni, Cu, Ag, Ta and W."], "members": [{"member": "1/2⟨111⟩ edge dislocation", "PBEsol": 0.99, "r²SCAN": 0.86, "RPBE": 0.82}, {"member": "1/2⟨111⟩ screw dislocation", "PBEsol": 0.58, "r²SCAN": 0.49, "RPBE": 0.51}, {"member": "1/2⟨111⟩ 71° mixed dislocation", "PBEsol": 0.97, "r²SCAN": 0.89, "RPBE": 0.84}], "agreement": {"margin": 0.03, "all methods": {"on_each_member's_sign": {"agree": 3, "disagree": 0}, "on_each_pair's_order": {"agree": 2, "disagree": 0, "too_close_to_tell": 1}}, "r²SCAN against PBEsol": {"on_each_member's_sign": {"agree": 3, "disagree": 0}, "on_each_pair's_order": {"agree": 2, "disagree": 0, "too_close_to_tell": 1}, "mean_difference": -0.1, "mean_absolute_difference_as_percent_of_the_mean_size": 11.8, "mean_absolute_difference_in_changes_between_members_as_percent_of_their_mean_size": 12.2}, "RPBE against PBEsol": {"on_each_member's_sign": {"agree": 3, "disagree": 0}, "on_each_pair's_order": {"agree": 2, "disagree": 0, "too_close_to_tell": 1}, "mean_difference": -0.123, "mean_absolute_difference_as_percent_of_the_mean_size": 14.6, "mean_absolute_difference_in_changes_between_members_as_percent_of_their_mean_size": 24.4}}}]}